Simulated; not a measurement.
{"series": "Paramagnetic pairs with Ti on a site of Si in 4H-SiC, at the charge +2", "what_changes": "its partner (a small v is a vacancy)", "about": "These values are gathered from the members' own records, and the series may have further members that aren't given here. A pair of members is compared in the methods that have both. The methods disagree on it if two put it in opposite orders, each by more than any stated margin, and it's otherwise too close to tell if one is within that margin. Signs are counted likewise. A percentage is null where the mean size is within the margin. Agreement between methods doesn't show that they're right.", "quantities": [{"quantity": "the principal hyperfine coupling of ¹³C, for the shell and along the axis where it's largest in HSE06, in MHz", "methods_and_checks": ["These are calculated by DFT in VASP, in HSE06, a dielectric-dependent PBE0, r²SCAN and PBEsol, all at HSE06's static structure, with no spin–orbit coupling. Even in the hybrids, a small isotropic part can be off by tens of per cent or more for that reason, as each record's tests on radicals show. Each cell has one k-point. For the same spin density a coupling goes as 1/S. Against measured couplings, HSE06's median error in size was 7% for nuclei other than transition-metal guests' own, which passed our check, and 39% for those, which missed it: d³ and d⁵ ions were too small, and the d⁷ and d⁸ ions of Co, Ni and Cu too large."], "members": [{"member": "Cl_C, S = 1/2", "note": "on the quasi-cubic site of C and the quasi-cubic site of Si; the PAW file's error in its metal's a is large", "HSE06": 14.8, "DD-PBE0": 17.2, "r²SCAN": 19.6}, {"member": "N_i, S = 1/2", "note": "on the quasi-cubic site of Si", "HSE06": -51.9, "DD-PBE0": -47.6, "r²SCAN": -44.9, "PBEsol": -35.2}]}, {"quantity": "the principal hyperfine coupling of ²⁹Si, for the shell and along the axis where it's largest in HSE06, in MHz", "methods_and_checks": ["These are calculated by DFT in VASP, in HSE06, a dielectric-dependent PBE0, r²SCAN and PBEsol, all at HSE06's static structure, with no spin–orbit coupling. Even in the hybrids, a small isotropic part can be off by tens of per cent or more for that reason, as each record's tests on radicals show. Each cell has one k-point. For the same spin density a coupling goes as 1/S. Against measured couplings, HSE06's median error in size was 7% for nuclei other than transition-metal guests' own, which passed our check, and 39% for those, which missed it: d³ and d⁵ ions were too small, and the d⁷ and d⁸ ions of Co, Ni and Cu too large."], "members": [{"member": "Cl_C, S = 1/2", "note": "on the quasi-cubic site of C and the quasi-cubic site of Si; the PAW file's error in its metal's a is large. In PBEsol this coupling differs between the one k-point and a mesh by 17% of the larger.", "HSE06": -21.3, "DD-PBE0": -23.0, "r²SCAN": -21.7, "PBEsol": -27.2}, {"member": "N_i, S = 1/2", "note": "on the quasi-cubic site of Si", "HSE06": -85.9, "DD-PBE0": -86.1, "r²SCAN": -96.4, "PBEsol": -87.8}], "agreement": {"margin": 1.0, "all methods": {"on_each_member's_sign": {"agree": 2, "disagree": 0}, "on_each_pair's_order": {"agree": 1, "disagree": 0}}, "DD-PBE0 against HSE06": {"on_each_member's_sign": {"agree": 2, "disagree": 0}, "on_each_pair's_order": {"agree": 1, "disagree": 0}, "mean_difference": -0.95, "mean_absolute_difference_as_percent_of_the_mean_size": 1.8, "mean_absolute_difference_in_changes_between_members_as_percent_of_their_mean_size": 2.3}, "r²SCAN against HSE06": {"on_each_member's_sign": {"agree": 2, "disagree": 0}, "on_each_pair's_order": {"agree": 1, "disagree": 0}, "mean_difference": -5.45, "mean_absolute_difference_as_percent_of_the_mean_size": 10.2, "mean_absolute_difference_in_changes_between_members_as_percent_of_their_mean_size": 15.6}, "PBEsol against HSE06": {"on_each_member's_sign": {"agree": 2, "disagree": 0}, "on_each_pair's_order": {"agree": 1, "disagree": 0}, "mean_difference": -3.9, "mean_absolute_difference_as_percent_of_the_mean_size": 7.3, "mean_absolute_difference_in_changes_between_members_as_percent_of_their_mean_size": 6.2}}}]}